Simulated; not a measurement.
{"material": "Pmc2₁ AlGaN₂(010) [wurtzite (10-10)] on R-3m AgInO₂(01-12)", "family": "junctions of semiconductors and insulators", "design": {"substrate": "AgInO2", "film": "AlGaN2", "fit": 1}, "method": "One abrupt interface between two stoichiometric slabs in vacuum, at 0 K, with the film strained to the substrate. Indices are on the axes of each space group's standard setting. Each crystal was relaxed beforehand in r²SCAN+rVV10 in VASP. The learned potential PET-MAD ranked its faces and endings, and with D3 chose the arrangement, and but for magnetic metals and some other magnets set the film's thinning and inner displacements and each slab's far face, which DFT holds as they are. r²SCAN+rVV10 in our DFT code (PAW, 480 eV, dipole correction) relaxed up to 6 Å on each side of the interface, and the same atoms of each slab alone, for up to three pairs of endings. The values are those of the pair with the highest work of separation less the cost of its two cuts, which is the potential's less what the bare slabs gain in DFT. Band edges are those of the unstrained bulk crystals in HSE06, plus any spin–orbit shift from r²SCAN in VASP, lined up by the atoms' potentials in each slab's middle, and followed to the interface along any field there.", "check_against_measurements": {"summary": "The valence offsets were compared with published measurements on 103 pairs, whatever face was measured, and the conduction offsets on 40, many of them derived from measured gaps. They were 0.91 and 0.93 eV off (root mean square). Half of the valence offsets were within 0.38 eV, but 19 missed by over 1 eV, and the worst by 3.9 eV. Sorted afterwards, those with a face that is said to be made neutral by a partly filled plane, or with a warning of a field, did no better than predicting no change, and those with a gap of over 6 eV were about 1.2 eV off. The work and the dipole are unchecked. About a fifth of the library was added after this comparison: most of its magnets, ordered alloys and semimetals, every crystal of over 24 atoms, and those with Pr, Nd or a noble gas.", "properties": {"valence offset": {"bar": "missed, with a mean error in a change of 0.92 eV, against a bar of 0.35 and 1.76 for predicting no change", "least_change_taken_as_resolved": "0.95 eV"}, "conduction offset": {"bar": "missed, with a mean error in a change of 0.70 eV, against a bar of 0.35 and 1.42 for predicting no change", "least_change_taken_as_resolved": "0.95 eV"}}}, "known_limit": "Our DFT code often warns that a k-mesh, which is shifted off Γ, lacks the crystal's symmetry. For 107 bulk crystals with that warning, the HSE06 gaps were within 0.1 eV of VASP's. Its effect on the slabs is untested.", "warnings": ["Under this face, AlGaN₂'s ordered cell has planes with unlike shares of Ga and Al, where a random alloy's are alike. So its bare levels and the values belong to this ordering and ending, and needn't be the alloy's.", "AlGaN₂ is a small ordered cell, which stands for a crystal whose mixed atoms are usually disordered. Its gap and band edges may differ from a random one's by a few tenths of an eV.", "Nothing tests how far the two crystals would react in time, or whether this interface could be grown. Other faces, endings or oxygen contents can give very different values."], "caution": "Some of these results are doubtful; see the notes after them.", "substrate": {"formula": "AgInO2", "space_group": "R-3m", "lattice_lengths_A": [3.275, 3.275, 18.912], "face": "(01-12)", "cells_in_the_ending": 1, "outer_planes_before_relaxing": "O, AgIn at 0.6 Å, O at 1.2 Å, O at 2.7 Å", "on_the_relaxed_bare_face": "each element's outermost atom lies at a depth of 0.0 Å for O, 0.6 Å for In and 0.7 Å for Ag", "hse06_gap_eV": 1.62, "r2scan_rvv10_gap_without_spin_orbit_coupling_eV": 0.7, "spin_orbit_coupling_included": true, "bare_ionisation_energy_eV": 6.28, "bare_electron_affinity_eV": 4.67}, "film": {"formula": "AlGaN2", "space_group": "Pmc2_1", "lattice_lengths_A": [3.141, 5.435, 5.088], "face": "(010)", "cells_in_the_ending": 1, "outer_planes_before_relaxing": "GaN, AlN at 0.9 Å, AlN at 2.7 Å", "on_the_relaxed_bare_face": "each element's outermost atom lies at a depth of 0.0 Å for N, 0.2 Å for Ga and 0.7 Å for Al", "note": "The lattice lengths are the unstrained crystal's, and the bare levels the strained film's.", "hse06_gap_eV": 4.39, "r2scan_rvv10_gap_without_spin_orbit_coupling_eV": 3.55, "spin_orbit_coupling_included": true, "bare_ionisation_energy_eV": 6.75, "bare_electron_affinity_eV": 2.36}, "fit": "4 cells of AlGaN₂(010) on 3 of AgInO₂(01-12), with [100] along [01-1-1], in 64.7 Å² and 236 atoms; the film is strained by +4.8% and −3.4% in the plane and −0.6% along its normal", "values": {"valence_offset_eV": -0.69, "conduction_offset_eV": 2.08, "work_of_separation_J_per_m2": 1.15, "shortest_distance_across_A": 1.93, "interface_dipole_eV": -0.23, "alignment": "straddling (type I), with the lower conduction edge in AgInO₂ and the higher valence edge in AgInO₂"}, "standard_errors": {}, "definitions": {"valence_offset_eV": "The film's valence edge less the substrate's.", "conduction_offset_eV": "The film's conduction edge less the substrate's.", "work_of_separation_J_per_m2": "The energy to part the interface into two relaxed slabs, with the film still strained.", "shortest_distance_across_A": "The shortest distance between an atom of the substrate and one of the film.", "interface_dipole_eV": "How far joining raises the film's levels against the substrate's, from where a common vacuum level puts them."}, "search": ["the learned potential PET-MAD, with D3's dispersion, relaxed 32 placings, and has a work of separation of 1.17 J/m² for this one", "AgInO₂ ends, before relaxing and in one cell of its face, in O, AgIn at 0.6 Å, O at 1.2 Å, O at 2.7 Å", "AlGaN₂ ends, before relaxing and in one cell of its face, in GaN, AlN at 0.9 Å, AlN at 2.7 Å", "AlGaN₂'s indices are on its ordered cell's axes, and its (010) is the (10-10) face of its parent wurtzite"], "other_endings": [], "bonding": "shortest distance across 1.93 Å (Ga–O, the film's atom first); contacts within 1.17 times their covalent radii and 0.7 Å of both atoms' shortest: Ga–O 3.1 per nm² at 1.93–1.97 Å, N–Ag 1.5 per nm² at 2.15 Å, N–In 1.5 per nm² at 2.31 Å, Ga–Ag 3.1 per nm² at 2.70–2.73 Å", "structure": {"cell_A": [[0.0, 6.582, 0.0], [-9.826, 0.0, 0.0], [0.0, 0.0, 57.6]], "symbols": "O Ag In O O Ag In O O Ag In O O Ag In O O Ag In O O Ag In O O Ag In O O Ag In O O Ag In O O Ag In O O Ag In O O Ag In O O Ag In O O Ag In O O Ag In O O Ag In O O Ag In O O Ag In O O Ag In O O Ag In O O Ag In O O Ag In O O Ag In O O Ag In O O Ag In O O Ag In O O Ag In O Ga N Al N N Al N Ga Ga N Al N N Al N Ga Ga N Al N N Al N Ga Ga N Al N N Al N Ga Ga N Al N N Al N Ga Ga N Al N N Al N Ga Ga N Al N N Al N Ga Ga N Al N N Al N Ga Ga N Al N N Al N Ga Ga N Al N N Al N Ga Ga N Al N N Al N Ga Ga N Al N N Al N Ga Ga N Al N N Al N Ga Ga N Al N N Al N Ga Ga N Al N N Al N Ga Ga N Al N N Al N Ga", "substrate_atoms": 108, "positions_from_the_learned_potential_A": [[-6.55, 2.05, 6.63], [-6.55, 0.08, 7.32], [-4.91, 3.17, 7.26], [-6.55, 4.59, 7.73], [-4.91, 2.88, 9.4], [-4.91, 0.89, 9.98], [-6.55, 4.2, 9.9], [-4.91, 5.47, 10.51], [-6.55, 3.68, 12.03], [-6.55, 1.69, 12.62], [-4.91, 4.98, 12.62], [-6.55, 6.29, 13.22], [-4.91, 4.49, 14.74], [-4.91, 2.51, 15.34], [-6.55, 5.8, 15.34], [-4.91, 0.52, 15.94], [-6.55, 5.31, 17.46], [-6.55, 3.32, 18.06], [-4.91, 0.03, 18.06], [-6.55, 1.33, 18.65], [-4.91, 6.12, 20.18], [-4.91, 4.14, 20.77], [-6.55, 0.85, 20.77], [-4.91, 2.15, 21.37], [-6.55, 0.36, 22.89], [-6.55, 4.95, 23.49], [-4.91, 1.66, 23.49], [-6.55, 2.96, 24.09], [-4.88, 1.19, 25.62], [-4.92, 5.77, 26.01], [-6.56, 2.43, 26.16], [-4.86, 3.77, 26.49], [-6.55, 2.27, 28.32], [-6.58, 0.25, 29.49], [-5.05, 3.72, 28.59], [-6.55, 5.17, 28.23], [-3.28, 2.05, 6.63], [-3.27, 0.08, 7.32], [-1.64, 3.17, 7.26], [-3.28, 4.59, 7.73], [-1.64, 2.88, 9.4], [-1.64, 0.89, 9.98], [-3.28, 4.2, 9.9], [-1.64, 5.47, 10.51], [-3.28, 3.68, 12.03], [-3.28, 1.69, 12.62], [-1.64, 4.98, 12.62], [-3.28, 6.29, 13.22], [-1.64, 4.49, 14.74], [-1.64, 2.51, 15.34], [-3.28, 5.8, 15.34], [-1.64, 0.52, 15.94], [-3.28, 5.31, 17.46], [-3.28, 3.32, 18.06], [-1.64, 0.03, 18.06], [-3.28, 1.33, 18.65], [-1.64, 6.12, 20.18], [-1.64, 4.14, 20.77], [-3.28, 0.85, 20.77], [-1.64, 2.15, 21.37], [-3.28, 0.36, 22.89], [-3.28, 4.95, 23.49], [-1.64, 1.66, 23.49], [-3.28, 2.96, 24.09], [-1.64, 1.19, 25.66], [-1.64, 5.77, 26.24], [-3.23, 2.5, 26.24], [-1.62, 3.83, 26.98], [-3.33, 2.29, 28.48], [-3.5, 0.26, 28.94], [-1.62, 3.55, 29.18], [-3.61, 4.81, 29.54], [-0.0, 2.05, 6.63], [-9.83, 0.08, 7.32], [-8.19, 3.17, 7.26], [-0.0, 4.59, 7.73], [-8.19, 2.88, 9.4], [-8.19, 0.89, 9.98], [-9.83, 4.2, 9.9], [-8.19, 5.47, 10.51], [-9.83, 3.68, 12.03], [-9.83, 1.69, 12.62], [-8.19, 4.98, 12.62], [0.0, 6.29, 13.22], [-8.19, 4.49, 14.74], [-8.19, 2.51, 15.34], [-9.83, 5.8, 15.34], [-8.19, 0.52, 15.94], [-9.83, 5.31, 17.46], [-9.83, 3.32, 18.06], [-8.19, 0.03, 18.06], [-9.83, 1.33, 18.65], [-8.19, 6.12, 20.18], [-8.19, 4.14, 20.77], [-9.83, 0.85, 20.77], [-8.19, 2.15, 21.37], [-9.83, 0.36, 22.89], [0.0, 4.95, 23.49], [-8.19, 1.66, 23.49], [-9.83, 2.96, 24.09], [-8.22, 1.18, 25.61], [-8.18, 5.75, 26.03], [-0.04, 2.47, 26.26], [-8.26, 3.76, 26.53], [-9.78, 2.24, 28.51], [-9.68, 0.24, 29.1], [-8.05, 3.71, 28.63], [-9.53, 4.75, 29.65], [-1.23, 0.95, 50.79], [-9.25, 0.95, 50.97], [-8.75, 2.59, 50.26], [-6.88, 2.59, 50.17], [-9.32, 2.6, 48.4], [-1.36, 2.59, 48.34], [-6.81, 0.95, 47.56], [-8.76, 0.95, 47.52], [-1.38, 0.95, 45.68], [-9.26, 0.95, 45.63], [-8.74, 2.6, 44.8], [-6.86, 2.59, 44.78], [-9.32, 2.59, 43.01], [-1.37, 2.6, 42.99], [-6.8, 0.95, 42.16], [-8.74, 0.95, 42.11], [-1.38, 0.95, 40.28], [-9.26, 0.95, 40.23], [-8.74, 2.6, 39.4], [-6.86, 2.59, 39.38], [-9.32, 2.59, 37.61], [-1.37, 2.6, 37.59], [-6.8, 0.95, 36.76], [-8.74, 0.95, 36.71], [-1.38, 0.94, 34.88], [-9.26, 0.96, 34.84], [-8.72, 2.61, 34.03], [-6.85, 2.6, 33.98], [-9.33, 2.61, 32.22], [-1.37, 2.54, 32.21], [-6.81, 0.96, 31.48], [-8.68, 0.97, 31.56], [-6.14, 0.95, 50.79], [-4.34, 0.95, 50.97], [-3.84, 2.59, 50.26], [-1.97, 2.59, 50.17], [-4.41, 2.6, 48.4], [-6.28, 2.59, 48.34], [-1.89, 0.95, 47.56], [-3.85, 0.95, 47.52], [-6.29, 0.95, 45.68], [-4.34, 0.95, 45.63], [-3.83, 2.6, 44.8], [-1.95, 2.59, 44.78], [-4.41, 2.59, 43.01], [-6.28, 2.6, 42.99], [-1.89, 0.95, 42.16], [-3.83, 0.95, 42.11], [-6.29, 0.95, 40.28], [-4.34, 0.95, 40.23], [-3.83, 2.6, 39.4], [-1.95, 2.59, 39.38], [-4.41, 2.59, 37.61], [-6.28, 2.6, 37.59], [-1.89, 0.95, 36.76], [-3.83, 0.95, 36.71], [-6.29, 0.95, 34.87], [-4.34, 0.96, 34.82], [-3.83, 2.61, 34.01], [-1.96, 2.58, 34.01], [-4.42, 2.65, 32.15], [-6.31, 2.65, 32.14], [-1.88, 0.92, 31.39], [-3.73, 0.97, 31.52], [-1.23, 4.24, 50.79], [-9.25, 4.24, 50.97], [-8.75, 5.89, 50.26], [-6.88, 5.89, 50.17], [-9.32, 5.89, 48.4], [-1.36, 5.89, 48.34], [-6.81, 4.24, 47.56], [-8.76, 4.24, 47.52], [-1.38, 4.24, 45.68], [-9.26, 4.24, 45.63], [-8.74, 5.89, 44.8], [-6.86, 5.88, 44.78], [-9.32, 5.88, 43.01], [-1.37, 5.89, 42.99], [-6.8, 4.24, 42.16], [-8.74, 4.24, 42.11], [-1.38, 4.24, 40.28], [-9.26, 4.24, 40.23], [-8.74, 5.89, 39.4], [-6.86, 5.88, 39.38], [-9.32, 5.88, 37.61], [-1.37, 5.89, 37.59], [-6.8, 4.24, 36.76], [-8.74, 4.24, 36.71], [-1.38, 4.23, 34.88], [-9.26, 4.24, 34.84], [-8.73, 5.89, 34.06], [-6.86, 5.88, 34.0], [-9.34, 5.92, 32.29], [-1.37, 5.87, 32.16], [-6.87, 4.23, 31.34], [-8.76, 4.31, 31.41], [-6.14, 4.24, 50.79], [-4.34, 4.24, 50.97], [-3.84, 5.89, 50.26], [-1.97, 5.89, 50.17], [-4.41, 5.89, 48.4], [-6.28, 5.89, 48.34], [-1.89, 4.24, 47.56], [-3.85, 4.24, 47.52], [-6.29, 4.24, 45.68], [-4.34, 4.24, 45.63], [-3.83, 5.89, 44.8], [-1.95, 5.88, 44.78], [-4.41, 5.88, 43.01], [-6.28, 5.89, 42.99], [-1.89, 4.24, 42.16], [-3.83, 4.24, 42.11], [-6.29, 4.24, 40.28], [-4.34, 4.24, 40.23], [-3.83, 5.89, 39.4], [-1.95, 5.88, 39.38], [-4.41, 5.88, 37.61], [-6.28, 5.89, 37.59], [-1.89, 4.24, 36.76], [-3.83, 4.24, 36.71], [-6.29, 4.24, 34.88], [-4.35, 4.24, 34.83], [-3.83, 5.89, 34.04], [-1.96, 5.87, 33.98], [-4.43, 5.9, 32.24], [-6.31, 5.84, 32.16], [-1.82, 4.15, 31.4], [-3.72, 4.32, 31.4]], "relaxed_positions_A": [[-6.55, 2.05, 6.63], [-6.55, 0.08, 7.32], [-4.91, 3.17, 7.26], [-6.55, 4.59, 7.73], [-4.91, 2.88, 9.4], [-4.91, 0.89, 9.98], [-6.55, 4.2, 9.9], [-4.91, 5.47, 10.51], [-6.55, 3.68, 12.03], [-6.55, 1.69, 12.62], [-4.91, 4.98, 12.62], [-6.55, 6.29, 13.22], [-4.91, 4.49, 14.74], [-4.91, 2.51, 15.34], [-6.55, 5.8, 15.34], [-4.91, 0.52, 15.94], [-6.55, 5.31, 17.46], [-6.55, 3.32, 18.06], [-4.91, 0.03, 18.06], [-6.55, 1.33, 18.65], [-4.91, 6.12, 20.18], [-4.91, 4.14, 20.77], [-6.55, 0.85, 20.77], [-4.91, 2.15, 21.37], [-6.55, 0.36, 22.89], [-6.55, 4.95, 23.49], [-4.91, 1.66, 23.49], [-6.55, 2.96, 24.09], [-4.87, 1.21, 25.62], [-4.89, 5.79, 26.02], [-6.56, 2.45, 26.16], [-4.86, 3.79, 26.5], [-6.56, 2.28, 28.31], [-6.58, 0.25, 29.49], [-5.06, 3.72, 28.6], [-6.56, 5.16, 28.26], [-3.28, 2.05, 6.63], [-3.27, 0.08, 7.32], [-1.64, 3.17, 7.26], [-3.28, 4.59, 7.73], [-1.64, 2.88, 9.4], [-1.64, 0.89, 9.98], [-3.28, 4.2, 9.9], [-1.64, 5.47, 10.51], [-3.28, 3.68, 12.03], [-3.28, 1.69, 12.62], [-1.64, 4.98, 12.62], [-3.28, 6.29, 13.22], [-1.64, 4.49, 14.74], [-1.64, 2.51, 15.34], [-3.28, 5.8, 15.34], [-1.64, 0.52, 15.94], [-3.28, 5.31, 17.46], [-3.28, 3.32, 18.06], [-1.64, 0.03, 18.06], [-3.28, 1.33, 18.65], [-1.64, 6.12, 20.18], [-1.64, 4.14, 20.77], [-3.28, 0.85, 20.77], [-1.64, 2.15, 21.37], [-3.28, 0.36, 22.89], [-3.28, 4.95, 23.49], [-1.64, 1.66, 23.49], [-3.28, 2.96, 24.09], [-1.64, 1.21, 25.67], [-1.64, 5.8, 26.28], [-3.23, 2.52, 26.25], [-1.63, 3.85, 26.99], [-3.34, 2.28, 28.48], [-3.58, 0.26, 28.91], [-1.62, 3.56, 29.18], [-3.61, 4.82, 29.54], [-0.0, 2.05, 6.63], [-9.83, 0.08, 7.32], [-8.19, 3.17, 7.26], [0.0, 4.59, 7.73], [-8.19, 2.88, 9.4], [-8.19, 0.89, 9.98], [-9.83, 4.2, 9.9], [-8.19, 5.47, 10.51], [-9.83, 3.68, 12.03], [-9.83, 1.69, 12.62], [-8.19, 4.98, 12.62], [0.0, 6.29, 13.22], [-8.19, 4.49, 14.74], [-8.19, 2.51, 15.34], [-9.83, 5.8, 15.34], [-8.19, 0.52, 15.94], [-9.83, 5.31, 17.46], [-9.83, 3.32, 18.06], [-8.19, 0.03, 18.06], [-9.83, 1.33, 18.65], [-8.19, 6.12, 20.18], [-8.19, 4.14, 20.77], [-9.83, 0.85, 20.77], [-8.19, 2.15, 21.37], [-9.83, 0.36, 22.89], [0.0, 4.95, 23.49], [-8.19, 1.66, 23.49], [-9.83, 2.96, 24.09], [-8.23, 1.2, 25.62], [-8.21, 5.77, 26.02], [-0.05, 2.49, 26.26], [-8.26, 3.78, 26.52], [-9.79, 2.24, 28.5], [-9.64, 0.24, 29.09], [-8.06, 3.73, 28.62], [-9.53, 4.74, 29.67], [-1.22, 0.95, 50.81], [-9.24, 0.95, 50.99], [-8.74, 2.59, 50.27], [-6.87, 2.59, 50.19], [-9.31, 2.6, 48.42], [-1.35, 2.59, 48.35], [-6.8, 0.95, 47.58], [-8.75, 0.95, 47.54], [-1.36, 0.95, 45.69], [-9.24, 0.95, 45.64], [-8.73, 2.6, 44.82], [-6.85, 2.59, 44.8], [-9.31, 2.59, 43.02], [-1.36, 2.6, 43.0], [-6.79, 0.95, 42.18], [-8.73, 0.95, 42.13], [-1.36, 0.95, 40.29], [-9.24, 0.95, 40.24], [-8.73, 2.6, 39.42], [-6.85, 2.59, 39.39], [-9.31, 2.59, 37.62], [-1.36, 2.6, 37.6], [-6.79, 0.95, 36.78], [-8.73, 0.95, 36.73], [-1.37, 0.93, 34.89], [-9.25, 0.96, 34.85], [-8.71, 2.61, 34.04], [-6.84, 2.6, 34.0], [-9.33, 2.62, 32.23], [-1.37, 2.54, 32.22], [-6.82, 0.96, 31.5], [-8.68, 0.96, 31.55], [-6.13, 0.95, 50.81], [-4.32, 0.95, 50.99], [-3.83, 2.59, 50.27], [-1.96, 2.59, 50.19], [-4.39, 2.6, 48.42], [-6.26, 2.59, 48.35], [-1.88, 0.95, 47.58], [-3.83, 0.95, 47.54], [-6.28, 0.95, 45.69], [-4.33, 0.95, 45.64], [-3.82, 2.6, 44.82], [-1.94, 2.59, 44.8], [-4.39, 2.59, 43.02], [-6.27, 2.6, 43.0], [-1.87, 0.95, 42.18], [-3.82, 0.95, 42.13], [-6.28, 0.95, 40.29], [-4.33, 0.95, 40.24], [-3.82, 2.6, 39.42], [-1.94, 2.59, 39.39], [-4.39, 2.59, 37.62], [-6.27, 2.6, 37.6], [-1.87, 0.95, 36.78], [-3.82, 0.95, 36.73], [-6.28, 0.95, 34.88], [-4.33, 0.96, 34.84], [-3.83, 2.61, 34.02], [-1.95, 2.58, 34.02], [-4.41, 2.64, 32.16], [-6.31, 2.64, 32.15], [-1.88, 0.93, 31.42], [-3.73, 0.96, 31.52], [-1.22, 4.24, 50.81], [-9.24, 4.24, 50.99], [-8.74, 5.88, 50.27], [-6.87, 5.88, 50.19], [-9.31, 5.89, 48.42], [-1.35, 5.88, 48.35], [-6.8, 4.24, 47.58], [-8.75, 4.24, 47.54], [-1.36, 4.24, 45.69], [-9.24, 4.24, 45.64], [-8.73, 5.89, 44.82], [-6.85, 5.88, 44.8], [-9.31, 5.88, 43.02], [-1.36, 5.89, 43.0], [-6.79, 4.24, 42.18], [-8.73, 4.24, 42.13], [-1.36, 4.24, 40.29], [-9.24, 4.24, 40.24], [-8.73, 5.89, 39.42], [-6.85, 5.88, 39.39], [-9.31, 5.88, 37.62], [-1.36, 5.89, 37.6], [-6.79, 4.24, 36.78], [-8.73, 4.24, 36.73], [-1.37, 4.23, 34.89], [-9.25, 4.24, 34.85], [-8.72, 5.89, 34.07], [-6.85, 5.88, 34.01], [-9.34, 5.92, 32.3], [-1.37, 5.87, 32.16], [-6.86, 4.23, 31.36], [-8.75, 4.32, 31.43], [-6.13, 4.24, 50.81], [-4.32, 4.24, 50.99], [-3.83, 5.88, 50.27], [-1.96, 5.88, 50.19], [-4.39, 5.89, 48.42], [-6.26, 5.88, 48.35], [-1.88, 4.24, 47.58], [-3.83, 4.24, 47.54], [-6.28, 4.24, 45.69], [-4.33, 4.24, 45.64], [-3.82, 5.89, 44.82], [-1.94, 5.88, 44.8], [-4.39, 5.88, 43.02], [-6.27, 5.89, 43.0], [-1.87, 4.24, 42.18], [-3.82, 4.24, 42.13], [-6.28, 4.24, 40.29], [-4.33, 4.24, 40.24], [-3.82, 5.89, 39.42], [-1.94, 5.88, 39.39], [-4.39, 5.88, 37.62], [-6.27, 5.89, 37.6], [-1.87, 4.24, 36.78], [-3.82, 4.24, 36.73], [-6.28, 4.24, 34.89], [-4.34, 4.24, 34.85], [-3.82, 5.89, 34.05], [-1.95, 5.86, 33.99], [-4.42, 5.9, 32.25], [-6.31, 5.84, 32.17], [-1.82, 4.15, 31.4], [-3.72, 4.32, 31.4]], "largest_force_eV_per_A": 0.045}, "notes_on_the_results": {"warnings": ["The joined cell has rearranged, moving an atom of O in AgInO₂ by 1.4 Å, and another search could end elsewhere."]}, "run_times": ["structure search with the learned potential PET-MAD and D3 (236 atoms): 736 s on 16 vCPUs (AMD EPYC).", "r²SCAN+rVV10 potentials and edges of a bulk crystal in our DFT code, 2 runs (4 to 8 atoms): 5 to 7 s each on 16 vCPUs (AMD EPYC, Intel Xeon).", "HSE06 band edges of a bulk crystal in our DFT code, 2 runs (4 to 8 atoms): 6 to 7 s each on 16 vCPUs (AMD EPYC).", "r²SCAN+rVV10 relaxation of a slab in our DFT code, 3 runs (108 to 236 atoms): 76 to 1,051 s each on 16 vCPUs (AMD EPYC, Intel Xeon).", "r²SCAN+rVV10 single point of a slab in our DFT code, 3 runs (108 to 236 atoms): 30 to 276 s each on 16 vCPUs (AMD EPYC)."]}